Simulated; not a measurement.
{"reaction": "MoO2Br2 + BCl3 → MoO2BrCl + BBrCl2", "what": "Exchange of ligands in the gas: Br on Mo changes places with Cl on the B of BCl3.", "about": "One reaction of two uncharged molecules in the gas. The first is a precursor for atomic layer or chemical vapour deposition, a fragment of one or the product of its earlier exchanges, and the other a co-reactant, etchant, by-product or radical that it may meet. Such reactions run where doses overlap, and are only analogues of those on a surface. The reaction was listed by rule, so the same pair may react faster in another way, and its molecules may never have been made. Each is taken as a monomer, though some, such as BH3 and many of Al's, dimerise. Formulas show which atoms are joined, and no multiple bonds.", "method": {"program": "PySCF 2.15.1, in Gaussian basis sets with density fitting. Elements beyond Kr have scalar-relativistic core potentials, and lighter ones no relativity.", "search": "The learned potential OrbMol-v2 searched each molecule's shapes, conformers and spins. It sought the path from random guesses with the bonds half made, and by drawing the free molecules together, and followed each saddle down on both sides. Isomers of one complex are taken to interconvert freely.", "structures": "The lowest few forms of each molecule and the lowest path's saddles were relaxed in ωB97X-D3(BJ), in def2-TZVP with def2-SVP on C and H. So were that path's intermediates, and the reactants' complex and the deepest one where the potential binds them by over 34 kJ/mol, in one whole spin. That functional also gave the harmonic vibrations (by finite differences), the dipoles, the Mayer bond orders and the Hirshfeld charges, whose free atoms are spherical, spin-restricted Hartree–Fock ones.", "energies": "Single points on those structures in def2-TZVPD, with no counterpoise correction. ωB97M-V is the main method, and each molecule has the spin that is lowest in it. Open shells are unrestricted, and so is a singlet saddle, pair's complex or molecule with a partly filled d shell, where ωB97X-D3(BJ) finds that lower. Those states were tested for stability only in that functional, from which the others start. The d⁰ molecules of Cr, Ru and Os were tested too, unless a doubt says otherwise, but are taken as open shells only where all four functionals prefer that by 8 kJ/mol or more, since exact exchange favours it. Other singlet molecules are restricted and untested. r²SCAN has no exact exchange, and usually puts barriers too low. Spin–orbit coupling is left out, but for the levels of free O, OH and halogen atoms, which are from separate first-order PBE0 runs in our DFT code.", "CCSD(T)": "On restricted Hartree–Fock orbitals with a frozen core, in def2-TZVPP, plus MP2's change on going to def2-QZVPP. It isn't extrapolated to a complete basis. Transition metals' outer s and p shells, and the d shells of Ga to Br and In to I, are correlated in these valence bases with no counterpoise correction, which overbinds their saddles and complexes (by up to 26 kJ/mol, or 39%, in a few tests in MP2).", "thermal_terms": "Ideal gases at 1 bar, of rigid rotors with unscaled harmonic vibrations, each in one conformer. The entropy of modes under about 100 cm⁻¹ is damped by Grimme's formula. All the methods share these terms.", "rates": "Transition-state theory from the free reactants over each saddle, with Eckart's tunnelling. That is in series with their meeting, as hard spheres 5 Å across, and with the products' parting, by detailed balance with such a meeting (or for a single product, with its falling apart at kT/h). They're forward rates, in the limit of high pressure, with any complex in a steady state. An error of 10 kJ/mol changes one eightfold at 300 °C. The shared entropies' error can be tenfold too, and isn't in the spread."}, "known_errors": ["Against measurements on small molecules, ωB97M-V missed three of our five marks. Its reaction enthalpies are off by 7 kJ/mol on average (8%) in 27 cases with no transition metal, which passed, and by 20 (24%) in 14 with one, which missed. Its 16 rates of abstraction are off threefold on average, which passed. Its 12 other rates are off twentyfold, and their changes between like cases by 106%, which missed. The worst are its only two of transition metals: Ti(NMe2)4 with NH3 is ten million times too slow, for no known reason, and Fe(CO)4 with H2, which changes spin, 20,000 times too fast. Its 20 activation energies are off by 7 kJ/mol (42%), which missed. In that order CCSD(T), which lacks that Ti case, is off by 6%, 16%, elevenfold, eightfold and 21%. Four more cases have no calculated rate. Nearly all the rates are of silanes and germanes, and none is of Mo, W, Ru, Rh or Ir, nor of an exchange between centres, a silylation, an addition to an oxo or a transfer of O.", "In 47 random cases with a rate, most of them small, a separate search from other random starts gave one over ten times higher in 1 (2%), by 300,000 times, and over ten times lower in 2.", "DFT refines only the potential's lowest saddle for a stage, unless that fails. "], "molecules": {"MoO2Br2": {"spin": "singlet", "reacting_bonds": ["Mo–Br 2.38 Å, order 1.03"], "charges_e": ["Mo +0.83"], "dipole_D": 1.25, "symmetry_number": 2}, "BCl3": {"spin": "singlet", "reacting_bonds": ["B–Cl 1.74 Å, order 1.33"], "charges_e": ["B +0.16"], "dipole_D": 0.0, "symmetry_number": 6}, "MoO2BrCl": {"spin": "singlet", "reacting_bonds": ["Mo–Cl 2.24 Å, order 1.00"], "charges_e": ["Mo +0.86"], "dipole_D": 1.15, "symmetry_number": 1}, "BBrCl2": {"spin": "singlet", "reacting_bonds": ["B–Br 1.90 Å, order 1.34"], "charges_e": ["B +0.14"], "dipole_D": 0.05, "symmetry_number": 2}}, "reaction_enthalpy_at_298_K_kJ_mol": {"ωB97M-V": 16.1, "PW6B95-D3(BJ)": 17.5, "PBE0-D3(BJ)": 16.5, "r²SCAN-D4": 15.6, "CCSD(T)": 16.7, "range": "1.9 kJ/mol, 12% of their mean size", "signs": "agree"}, "of_which_zero_point_kJ_mol": -0.3, "reaction_entropy_at_298_K_J_mol_K": 16.3, "ωB97M-V_reaction_free_energy_at_1_bar_kJ_mol": {"100 °C": 10.0, "200 °C": 8.2, "300 °C": 6.4, "400 °C": 4.6}, "paths": [{"whole_spin": "singlet", "tries": 192, "path": "The lowest found. A lower one may exist.", "stages": [{"saddle_between": "the reactants' complex and an intermediate with both the old and the new bonds, by descents in DFT", "imaginary_mode_cm-1": "92i", "enthalpy_over_the_free_reactants_at_298_K_kJ_mol": {"ωB97M-V": 36.8, "PW6B95-D3(BJ)": 38.1, "PBE0-D3(BJ)": 33.4, "r²SCAN-D4": 40.9, "CCSD(T)": 32.7, "range": "8.2 kJ/mol, 23% of their mean size", "signs": "agree"}, "of_which_zero_point_kJ_mol": 0.7, "entropy_at_298_K_J_mol_K": -171.4, "parting": ["Mo–Br 2.51 Å, order 0.78", "B–Cl 1.86 Å, order 0.95"], "forming": ["Mo–Cl 2.70 Å, order 0.41", "B–Br 2.31 Å, order 0.54"], "charge_on_the_first_reactants_atoms_e": 0.12, "structure_Å": "Mo 0.00 0.00 0.00; Br -1.14 1.63 1.35; Br -0.62 -1.38 -2.01; O 1.00 0.97 -0.89; O 1.00 -0.90 0.95; Cl -2.19 -1.44 0.67; B -1.91 -2.73 -0.64; Cl -3.35 -3.11 -1.59; Cl -0.83 -4.03 -0.15"}, {"saddle_between": "an intermediate with both the old and the new bonds and the products' complex, by descents in DFT", "imaginary_mode_cm-1": "116i", "enthalpy_over_the_free_reactants_at_298_K_kJ_mol": {"ωB97M-V": 46.9, "PW6B95-D3(BJ)": 48.8, "PBE0-D3(BJ)": 44.9, "r²SCAN-D4": 51.3, "CCSD(T)": 43.8, "range": "7.5 kJ/mol, 16% of their mean size", "signs": "agree"}, "of_which_zero_point_kJ_mol": 0.5, "entropy_at_298_K_J_mol_K": -169.7, "parting": ["Mo–Br 2.86 Å, order 0.40", "B–Cl 2.31 Å, order 0.42"], "forming": ["Mo–Cl 2.36 Å, order 0.78", "B–Br 2.00 Å, order 1.00"], "charge_on_the_first_reactants_atoms_e": 0.12, "structure_Å": "Mo 0.00 0.00 0.00; Br -2.41 -0.91 1.24; Br -0.15 1.59 1.80; O 0.81 -1.34 0.52; O 1.06 0.79 -1.00; Cl -4.40 -1.68 -1.11; B -2.81 -1.94 -0.42; Cl -2.03 -3.51 -0.54; Cl -1.46 -0.61 -1.74"}], "lowest_complexes_found": [{"what": "an intermediate with both the old and the new bonds", "enthalpy_over_the_free_reactants_at_298_K_kJ_mol": {"ωB97M-V": 40.8, "PW6B95-D3(BJ)": 42.5, "PBE0-D3(BJ)": 36.2, "r²SCAN-D4": 46.0, "range": "9.8 kJ/mol, 24% of their mean size", "signs": "agree"}, "entropy_at_298_K_J_mol_K": -160.0, "parting": ["Mo–Br 2.57 Å, order 0.69", "B–Cl 1.91 Å, order 0.85"], "forming": ["Mo–Cl 2.57 Å, order 0.53", "B–Br 2.15 Å, order 0.72"], "charge_on_the_first_reactants_atoms_e": 0.15}]}], "rates": {"°C": [100, 200, 300, 400], "log10_rate_constant_cm3_per_molecule_and_s": {"ωB97M-V": [-22.0, -20.5, -19.5, -18.8], "PW6B95-D3(BJ)": [-22.2, -20.7, -19.6, -18.9], "PBE0-D3(BJ)": [-21.7, -20.2, -19.3, -18.6], "r²SCAN-D4": [-22.6, -20.9, -19.9, -19.1], "CCSD(T)": [-21.5, -20.1, -19.2, -18.5], "range": [1.1, 0.8, 0.7, 0.6]}, "ωB97M-V_log10_chance_per_collision": [-12.3, -10.9, -10.0, -9.3], "ωB97M-V_limited_at_300_°C_by": "a saddle", "ωB97M-V_tunnelling_factor_at_the_highest_saddle": [1.0, 1.0, 1.0, 1.0]}, "run_times": ["search over shapes, conformers and spins, with the learned potential OrbMol-v2, 4 runs (4 to 5 atoms): 11 to 17 s each on 4 vCPUs (AMD EPYC).", "ωB97X-D3(BJ) relaxations and vibrations, and single points in four functionals, in PySCF, 3 runs (4 to 5 atoms): 57 to 280 s each on 8 vCPUs (AMD EPYC).", "ωB97X-D3(BJ) relaxations and vibrations, and single points in four functionals, in PySCF (4 atoms): 66 s on 4 vCPUs (AMD EPYC).", "search for a reaction's path, with the learned potential OrbMol-v2, 2 runs (9 atoms): 120 to 276 s each on 16 vCPUs (AMD EPYC, Intel Xeon).", "ωB97X-D3(BJ) saddle search and vibrations, and single points in four functionals, in PySCF, 2 runs (9 atoms): 3,099 to 3,366 s each on 16 vCPUs (AMD EPYC, Intel Xeon).", "ωB97X-D3(BJ) relaxation of a complex, its vibrations, and single points in four functionals, in PySCF (9 atoms): 1,546 s on 16 vCPUs (AMD EPYC).", "CCSD(T) in a triple-zeta basis, and MP2 in that and a quadruple-zeta one, in PySCF, 2 runs (9 atoms): 3,012 to 3,100 s each on 32 vCPUs (AMD EPYC, Intel Xeon).", "CCSD(T) in a triple-zeta basis, and MP2 in that and a quadruple-zeta one, in PySCF, 3 runs (4 to 5 atoms): 47 to 796 s each on 8 vCPUs (AMD EPYC).", "CCSD(T) in a triple-zeta basis, and MP2 in that and a quadruple-zeta one, in PySCF (4 atoms): 63 s on 4 vCPUs (AMD EPYC)."]}